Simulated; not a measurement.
{"formula": "ScRu6Ge6", "space_group": "P6/mmm", "property": "Bader charges", "method": {"name": "r²SCAN, with Bader's analysis of the density", "program": "our DFT code", "known_error": "In our tests on over 100 crystals, our DFT code's and VASP's mean charges of an element differed by 0.01 e in the median, and by about 0.3 e at most, in perchlorates, where our DFT code's match a calculation with all the electrons."}, "notes": ["Sites are numbered by element in the order of the structure's list, and are given only where an element's atoms differ by 0.05 e or more.", "A Bader charge is not an oxidation state: in a salt it's usually smaller, and in an alloy it also counts how the atoms share the space.", "Our own script averages the atoms' charges, and gives any maximum of the density on a bond between two like atoms of a non-metal or metalloid to those atoms.", "Electrons between the atoms, as in an electride, count as an atom's unless the density has a maximum there.", "The remaining notes are on the crystal's structure and ground state.", "r²SCAN can give a metal moments that are too large, or that the real one lacks, and can choose the wrong order."], "caution": "The crystal's structure or ground state is in some doubt; see the notes after the results.", "values": {"mean_charges_e": {"Sc": 1.64, "Ru": -0.35, "Ge": 0.08}, "charges_of_unlike_sites_e": {"Ge1": 0.02, "Ge2": 0.3, "Ge3": -0.09}, "mean_basin_volumes_Å3": {"Sc": 11.4, "Ru": 16.3, "Ge": 15.3}}, "structure": {"cell": {"a": 5.433, "c": 7.858}, "sites": [["Sc", "1a", 0, 0, 0], ["Ru", "6i", 0.5, 0, 0.2497], ["Ge", "2c", "1/3", "2/3", 0], ["Ge", "2d", "1/3", "2/3", 0.5], ["Ge", "2e", 0, 0, 0.3425]], "relaxed_in": "r²SCAN", "starting_structure": "a guess, made by putting other elements into another crystal's structure, and relaxing or resizing it with learned potentials"}, "ground_state": {"method": "r²SCAN", "program": "our DFT code", "energy_above_hull_meV_per_atom": 169, "magnetic_order": "antiferromagnetic", "kind_of_order_is_decided_in_this_method": false}, "notes_on_the_results": {"notes": ["The remaining notes are on the crystal's structure and ground state.", "The magnetic order is undecided, since the lowest states are too close to rank with confidence.", "The ground state leaves out spin–orbit coupling, which is strong on Ru, and can change or remove the moments, and with them the order and any gap."]}, "run_times": {"this_property": ["Our DFT code, r²SCAN single point with Bader charges (26 atoms, 324 k-points, spin-polarised): 58 s on 16 vCPUs (Intel Xeon)."]}}